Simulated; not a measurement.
{"series": "Adsorption of aniline on fluorinated crystalline oxides, beyond DFT", "what_changes": "the oxide", "about": "These values are gathered from the members' own records, and the series may have further members that aren't given here. A pair of members is compared in the methods that have both. The methods disagree on it if two put it in opposite orders, each by more than any stated margin, and it's otherwise too close to tell if one is within that margin. Signs are counted likewise. A percentage is null where the mean size is within the margin. Agreement between methods doesn't show that they're right.", "quantities": [{"quantity": "adsorption energy, in eV", "methods_and_checks": ["Plane-wave PAW DFT, with one adsorbate in a periodic slab's cell. A learned potential proposed the poses, r²SCAN+rVV10 relaxed the best, and the other functionals took its lowest structure, which they relaxed again on metals and left as it was elsewhere, so another form may be lower in them. Each value is for the lowest structure found in which the adsorbate stays whole, counted from the clean slab and the free adsorbate, and is negative for binding. A member that reacted in every start, or in effect in its lowest structure, is missing. Reactions weren't searched for and no barrier was calculated, so a member with no remark on a lower product may be only metastable too. Members can also differ in their cell, as each one's coverage shows, and unlike surfaces in their slab's thickness and in how fully they're ended. The methods beyond DFT are single points on r²SCAN+rVV10's structures. The RPA takes the whole slab and PBEsol's orbitals, and rSE adds renormalised single excitations. A CCSD(T)-corrected value is RPA+rSE's on the slab, or failing that r²SCAN+rVV10's, plus CCSD(T)'s difference from it on a capped cluster."], "members": [{"member": "fluorinated α-Al₂O₃(0001), with 15.3 bridging F per nm²", "note": "0.7 per nm²; no bond to the surface; in r²SCAN+rVV10 its class is unchecked against measurements; in RPA+rSE its class is unchecked against measurements", "RPA+rSE": -0.39, "RPA": -0.32, "r²SCAN+rVV10": -0.51, "rev-vdW-DF2": -0.42, "RPBE-D3": -0.44, "HSE06-D3": -0.57, "ωB97M-V": -0.55}, {"member": "α-cristobalite SiO₂(101) with 4.9 F per nm²", "note": "0.6 per nm²; no bond to the surface; in r²SCAN+rVV10 its class is unchecked against measurements; in CCSD(T) its class is unchecked against measurements", "CCSD(T)-corrected": -0.41, "RPA+rSE": -0.43, "RPA": -0.35, "r²SCAN+rVV10": -0.49, "rev-vdW-DF2": -0.41, "RPBE-D3": -0.44, "HSE06-D3": -0.51, "ωB97M-V": -0.51}, {"member": "fluorinated monoclinic HfO₂(-111), with 18.3 F per nm²", "note": "0.8 per nm²; N bonded to the surface's Hf at 2.36 Å, hydrogen-bonded, with 3 Hf–O and 6 Hf–F bonds of the slab opened; counted from a metastable form of the clean slab; in r²SCAN+rVV10 its class is unchecked against measurements; in RPA+rSE its class is unchecked against measurements", "RPA+rSE": -1.47, "RPA": -1.59, "r²SCAN+rVV10": -1.57, "rev-vdW-DF2": -1.51, "RPBE-D3": -1.82, "HSE06-D3": -1.77, "ωB97M-V": -1.69}], "agreement": {"margin": 0.05, "all methods": {"on_each_member's_sign": {"agree": 3, "disagree": 0}, "on_each_pair's_order": {"agree": 2, "disagree": 0, "too_close_to_tell": 1}}, "RPA against RPA+rSE": {"on_each_member's_sign": {"agree": 3, "disagree": 0}, "on_each_pair's_order": {"agree": 2, "disagree": 0, "too_close_to_tell": 1}, "mean_difference": 0.01, "mean_absolute_difference_as_percent_of_the_mean_size": 11.8, "mean_absolute_difference_in_changes_between_members_as_percent_of_their_mean_size": 18.5}, "r²SCAN+rVV10 against RPA+rSE": {"on_each_member's_sign": {"agree": 3, "disagree": 0}, "on_each_pair's_order": {"agree": 2, "disagree": 0, "too_close_to_tell": 1}, "mean_difference": -0.0933, "mean_absolute_difference_as_percent_of_the_mean_size": 12.2, "mean_absolute_difference_in_changes_between_members_as_percent_of_their_mean_size": 5.6}, "rev-vdW-DF2 against RPA+rSE": {"on_each_member's_sign": {"agree": 3, "disagree": 0}, "on_each_pair's_order": {"agree": 2, "disagree": 0, "too_close_to_tell": 1}, "mean_difference": -0.0167, "mean_absolute_difference_as_percent_of_the_mean_size": 3.9, "mean_absolute_difference_in_changes_between_members_as_percent_of_their_mean_size": 5.6}, "RPBE-D3 against RPA+rSE": {"on_each_member's_sign": {"agree": 3, "disagree": 0}, "on_each_pair's_order": {"agree": 2, "disagree": 0, "too_close_to_tell": 1}, "mean_difference": -0.137, "mean_absolute_difference_as_percent_of_the_mean_size": 17.9, "mean_absolute_difference_in_changes_between_members_as_percent_of_their_mean_size": 31.5}, "HSE06-D3 against RPA+rSE": {"on_each_member's_sign": {"agree": 3, "disagree": 0}, "on_each_pair's_order": {"agree": 2, "disagree": 0, "too_close_to_tell": 1}, "mean_difference": -0.187, "mean_absolute_difference_as_percent_of_the_mean_size": 24.5, "mean_absolute_difference_in_changes_between_members_as_percent_of_their_mean_size": 20.4}, "ωB97M-V against RPA+rSE": {"on_each_member's_sign": {"agree": 3, "disagree": 0}, "on_each_pair's_order": {"agree": 2, "disagree": 0, "too_close_to_tell": 1}, "mean_difference": -0.153, "mean_absolute_difference_as_percent_of_the_mean_size": 20.1, "mean_absolute_difference_in_changes_between_members_as_percent_of_their_mean_size": 13.0}}}]}